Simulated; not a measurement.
{"series": "Adsorption of RuCp2 on H-ended Ge", "what_changes": "the face", "about": "These values are gathered from the members' own records, and the series may have further members that aren't given here. A pair of members is compared in the methods that have both. The methods disagree on it if two put it in opposite orders, each by more than any stated margin, and it's otherwise too close to tell if one is within that margin. Signs are counted likewise. A percentage is null where the mean size is within the margin. Agreement between methods doesn't show that they're right.", "quantities": [{"quantity": "adsorption energy, in eV", "methods_and_checks": ["Plane-wave PAW DFT, with one adsorbate in a periodic slab's cell. A learned potential proposed the poses, r²SCAN+rVV10 relaxed the best, and the other functionals took its lowest structure, which they relaxed again on metals and left as it was elsewhere, so another form may be lower in them. Each value is for the lowest structure found in which the adsorbate stays whole, counted from the clean slab and the free adsorbate, and is negative for binding. A member that reacted in every start, or in effect in its lowest structure, is missing. Reactions weren't searched for and no barrier was calculated, so a member with no remark on a lower product may be only metastable too. Members can also differ in their cell, as each one's coverage shows, and unlike surfaces in their slab's thickness and in how fully they're ended."], "members": [{"member": "Ge(100)-(2×1), with one H on each dimer atom", "note": "0.8 per nm²; no bond to the surface; its class is unchecked against measurements", "r²SCAN+rVV10": -0.56, "rev-vdW-DF2": -0.5, "RPBE-D3": -0.53, "HSE06-D3": -0.69, "ωB97M-V": -0.66}, {"member": "Ge(110), with one H on each top Ge atom", "note": "0.7 per nm²; no bond to the surface; its class is unchecked against measurements", "r²SCAN+rVV10": -0.41, "rev-vdW-DF2": -0.37, "RPBE-D3": -0.42, "HSE06-D3": -0.52, "ωB97M-V": -0.49}, {"member": "Ge(111), with one H on each top Ge atom", "note": "0.8 per nm²; no bond to the surface; its class is unchecked against measurements", "r²SCAN+rVV10": -0.42, "rev-vdW-DF2": -0.38, "RPBE-D3": -0.44, "HSE06-D3": -0.56, "ωB97M-V": -0.5}], "agreement": {"margin": 0.05, "all methods": {"on_each_member's_sign": {"agree": 3, "disagree": 0}, "on_each_pair's_order": {"agree": 2, "disagree": 0, "too_close_to_tell": 1}}, "rev-vdW-DF2 against r²SCAN+rVV10": {"on_each_member's_sign": {"agree": 3, "disagree": 0}, "on_each_pair's_order": {"agree": 2, "disagree": 0, "too_close_to_tell": 1}, "mean_difference": 0.0467, "mean_absolute_difference_as_percent_of_the_mean_size": 10.1, "mean_absolute_difference_in_changes_between_members_as_percent_of_their_mean_size": 13.3}, "RPBE-D3 against r²SCAN+rVV10": {"on_each_member's_sign": {"agree": 3, "disagree": 0}, "on_each_pair's_order": {"agree": 2, "disagree": 0, "too_close_to_tell": 1}, "mean_difference": 0.0, "mean_absolute_difference_as_percent_of_the_mean_size": 4.3, "mean_absolute_difference_in_changes_between_members_as_percent_of_their_mean_size": 33.3}, "HSE06-D3 against r²SCAN+rVV10": {"on_each_member's_sign": {"agree": 3, "disagree": 0}, "on_each_pair's_order": {"agree": 2, "disagree": 0, "too_close_to_tell": 1}, "mean_difference": -0.127, "mean_absolute_difference_as_percent_of_the_mean_size": 27.3, "mean_absolute_difference_in_changes_between_members_as_percent_of_their_mean_size": 20.0}, "ωB97M-V against r²SCAN+rVV10": {"on_each_member's_sign": {"agree": 3, "disagree": 0}, "on_each_pair's_order": {"agree": 2, "disagree": 0, "too_close_to_tell": 1}, "mean_difference": -0.0867, "mean_absolute_difference_as_percent_of_the_mean_size": 18.7, "mean_absolute_difference_in_changes_between_members_as_percent_of_their_mean_size": 13.3}}}]}